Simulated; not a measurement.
{"property": "local vibrational modes of a defect", "host": "Hf₀.₅Zr₀.₅O₂ in hafnia's polar orthorhombic form, with Hf and Zr in alternate (001) planes", "formula": "HfZrO4", "defect": "C on a site of O paired with an interstitial H", "symbol": "C_O–H_i", "charge": "-1", "space_group_of_the_host": "Pc", "series": ["Local modes of an interstitial H paired with another defect, in Hf₀.₅Zr₀.₅O₂ in hafnia's polar orthorhombic form, with Hf and Zr in alternate (001) planes", "Local modes of C_O–H_i in Hf₀.₅Zr₀.₅O₂ in hafnia's polar orthorhombic form, with Hf and Zr in alternate (001) planes, by charge", "Local modes of C_O–H_i(-1) across hosts"], "method": "Every value is calculated by DFT, and not measured, in the plane-wave PAW program VASP 6.6.1, and is in the meta-GGA r²SCAN unless it's under another method's name. The cell has 96 sites, on the lattice of r²SCAN in our DFT code, with one mean-value k-point, a cutoff of 500 eV and the PAW files C_GW_new, H_GW, Hf_sv_GW, O_GW_new and Zr_sv_GW. Its charge has a uniform background, and its forces no correction for that. Each run began with a rough one in PBEsol, from neutral atoms, whose mismatch in charge can set off a BRMIX warning there. The form and spin that it starts from were the lowest at this charge in HSE06, in a search of many sites, shapes and spins in our DFT code, on an earlier build, in which this charge is stable for some Fermi levels. That leaves out states whose carrier spreads into the host's bands. Such a search misses a lower form in about 4% of cases. r²SCAN relaxed that start, and moved each light atom (H#2 and C#1) by ±0.02 Å along three axes. The other force constants began as the perfect supercell's in r²SCAN, with guessed springs for new bonds. Those that a local mode needs were then calculated, by further moves along it, until at least 95% of it lay along calculated moves. That analysis is by our own code. To compare methods, the screened hybrid HSE06 and the GGAs PBEsol and RPBE were each set to relax the defect in that cell, and to move it there along the highest of those modes, up to three (only the highest of a degenerate set), allowing for a small change in their shape. All keep that one lattice. Each method's own would change its values. A stretch's anharmonic levels solve Schrödinger's equation on r²SCAN's curve along that mode alone. That leaves out its coupling to bends, rotation and the neighbours' own motion, which matters most for H between two atoms or in a strong hydrogen bond. There is no dispersion term, spin–orbit coupling, temperature or zero-point expansion of the lattice.", "lab_check": "For modes of H, r²SCAN passed a check against 43 measured lines, mostly stretches, in Si, Ge, III–V and II–VI compounds and oxides. Taking the anharmonic fundamental where one is given, it was 3.3% off on average and 12% at worst, and its changes between defects in one host were 15% off, with the right sign in all 61 that were over 3%. Ten of those stretches have only a harmonic value, which was 5% too high on average. With the same anharmonic shifts, HSE06 was about 4% off (mostly too high), PBEsol 6% (mostly too low) and RPBE 3%. For modes of heavier atoms, r²SCAN passed a check against 45 measured lines in semiconductors, with none in an oxide. It found no mode for one. Its harmonic values of the rest were 2.0% off on average and 9% at worst, and its changes between defects in one host were 8% off, with the right sign in 269 of the 270 that were over 3%. HSE06 was about 2% off, and PBEsol and RPBE 3 to 4% too low. Over both H and heavier atoms, 45 isotope shifts were 4.6% off. Most of the measured lines were read in abstracts, reviews and tables, and no mode in a gap of the host's bands was among them.", "known_error": "In 95 defects in oxides, nitrides and other crystals with wide gaps, a cell of about twice this size changed local modes by 0.5% on average and 2.6% at most, but for one that relaxed otherwise. A 2×2×2 k-mesh changed those of about 120 defects by 0.2% on average and 3% at most. Harder PAW files at 950 eV changed 115 defects' modes by 0.5% on average and 7% at most. Moving every atom changed three defects' by at most 0.2%. A mode near a band's edge can count as local in one cell and not in another, and one can be missed if it's weakly localised, above all in a gap, or if it lies mostly on a displaced neighbour. Under 1,000 cm⁻¹ HSE06's values, which come from its forces, are now and then rough. ", "definitions": "A local mode here lies outside the perfect crystal's phonon bands (over 1% above their top, or in a gap and 2.5% clear of them), and has at least 30% of its kinetic energy on the light atoms and their neighbours. The defect's other atoms may have modes of their own, which are given apart, and only where they were calculated and lie over 2% above the bands. The point group is that of the atoms within about 3 Å of the defect, to 0.05 Å. Modes that it makes degenerate are given as one, at their mean, since the cell's shape and its k-points can split them, and can lower the point group too. Wavenumbers are harmonic unless they're called anharmonic, and are for each element's commonest isotope. Whether a mode shows in infrared absorption or Raman scattering isn't calculated. A light atom's force constants and own wavenumbers are with every other atom held, along its three principal axes, and aren't lines of a spectrum. Its quartiles are those of the wavenumbers among which its kinetic energy along that axis is shared once all atoms move. Inside the host's bands these are rough, since they rest mostly on the perfect crystal's force constants, and are no sharp lines. A small v is a vacancy.", "structure_in_r²SCAN": {"shape": "One C lies on a 4-fold site of O, with 1 H at 1.10 Å, 2 Hf at 2.18 to 2.20 Å, 2 Zr at 2.21 to 2.22 Å and 6 O at 2.62 to 2.82 Å. One H lies between the sites, with 1 C at 1.10 Å, 1 O at 1.87 Å and 1 Hf at 2.17 Å. Those two atoms are 1.10 Å apart.", "point_group": "C1", "atoms_Å": {"C#1": "0.000 0.000 0.000", "H#2": "0.581 -0.719 0.591", "Hf#3": "1.425 -0.868 -1.406", "Hf#4": "-1.166 1.373 -1.260", "Zr#5": "1.060 1.478 1.249", "Zr#6": "-1.619 -0.876 1.234", "O#7": "-0.200 0.080 2.607", "O#8": "2.692 0.434 -0.069", "O#9": "-0.704 2.498 0.485", "O#10": "-0.131 0.083 -2.645"}, "largest_force_left_eV/Å": 0.006}, "electrons_in_r²SCAN": {"net_spin_μB": 0, "least_gap_within_one_spin_at_the_k_point_eV": 3.29, "energies_of_other_net_spins_above_it_unrelaxed_eV": {"2 μB": 3.26}}, "top_of_the_host's_phonon_bands_in_r²SCAN": "784 cm⁻¹, from the force constants of a perfect cell of 144 sites. Those lack the long-range field of the longest longitudinal optical waves, which may lie higher, or in a gap. Without that field a gap among the optical bands can also close, and a mode in it then isn't listed.", "local_modes": [{"r²SCAN_wavenumber_cm⁻¹": 2971, "degeneracy": 1, "lies": "279% above the host's phonon bands", "motion": "It mainly stretches C#1–H#2.", "shares_of_its_kinetic_energy": {"H#2": 0.92, "C#1": 0.08}, "moves_for_a_longest_of_1": {"C#1": "-0.04 0.05 -0.05", "H#2": "0.51 -0.66 0.55"}, "changes_of_bonds_with_those_moves": {"C#1–H#2": 1.08, "H#2–Hf#3": 0.27, "H#2–Zr#6": 0.29, "H#2–Zr#5": 0.35}, "isotopes_in_r²SCAN": [{"change": "D in place of H at H#2", "wavenumber_cm⁻¹": 2184, "shift_cm⁻¹": -786.6, "ratio_of_H's_to_D's": 1.36}, {"change": "¹³C in place of ¹²C at C#1", "wavenumber_cm⁻¹": 2962, "shift_cm⁻¹": -8.8}], "anharmonic_in_r²SCAN": {"fundamental_cm⁻¹": 2820, "change_from_the_harmonic_%": -5.1, "first_overtone_cm⁻¹": 5486, "fundamental_with_D_cm⁻¹": 2103, "ratio_of_H's_to_D's": 1.341, "change_in_C#1–H#2_in_Å_and_energy_in_eV": ["-0.281 2.212", "-0.141 0.400", "0.000 0.000", "0.141 0.225", "0.281 0.690", "0.422 1.199", "0.562 1.667"]}, "by_method_cm⁻¹": {"r²SCAN": 2971, "HSE06": 2987, "PBEsol": 2801, "RPBE": 2890}, "methods'_range_as_%_of_their_mean": 6.4}, {"r²SCAN_wavenumber_cm⁻¹": 1017, "degeneracy": 1, "lies": "30% above the host's phonon bands", "motion": "H#2 moves across its bond to C#1: a bend, or wag.", "shares_of_its_kinetic_energy": {"H#2": 0.97}, "moves_for_a_longest_of_1": {"H#2": "-0.73 0.01 0.69"}, "changes_of_bonds_with_those_moves": {"H#2–Hf#3": 0.92, "H#2–Zr#6": -0.89}, "isotopes_in_r²SCAN": [{"change": "D in place of H at H#2", "no_value": "It then mixes with other modes, or no longer counts as local."}], "by_method_cm⁻¹": {"r²SCAN": 1017, "HSE06": 1021, "PBEsol": 990, "RPBE": 1002}, "methods'_range_as_%_of_their_mean": 3.1}, {"r²SCAN_wavenumber_cm⁻¹": 793, "degeneracy": 1, "lies": "1% above the host's phonon bands, but so near them that the longest longitudinal optical waves, which the cell lacks, may reach it", "shares_of_its_kinetic_energy": {"C#1": 0.44, "H#2": 0.29, "O#9": 0.03}, "moves_for_a_longest_of_1": {"C#1": "0.31 -0.06 -0.17", "H#2": "-0.31 -0.82 -0.48", "O#7": "0.03 0.01 0.05", "O#8": "-0.05 -0.02 -0.02", "O#9": "-0.02 0.08 0.03", "O#10": "0.04 -0.01 0.04"}, "changes_of_bonds_with_those_moves": {"H#2–Hf#3": -0.38, "H#2–Zr#6": -0.21, "H#2–Zr#5": 0.97, "C#1–Hf#3": -0.34, "C#1–Hf#4": 0.11, "C#1–Zr#6": 0.31, "C#1–O#7": 0.24, "C#1–O#9": 0.25, "C#1–O#10": -0.19, "C#1–O#8": -0.35}, "isotopes_in_r²SCAN": [{"change": "D in place of H at H#2", "no_value": "It then mixes with other modes, or no longer counts as local."}, {"change": "¹³C in place of ¹²C at C#1", "no_value": "It then mixes with other modes, or no longer counts as local."}], "by_method_cm⁻¹": {"r²SCAN": 793, "HSE06": 790, "PBEsol": 767, "RPBE": 779}, "methods'_range_as_%_of_their_mean": 3.3}], "light_atoms_in_r²SCAN": [{"atom": "H#2", "neighbours_Å": {"C#1": 1.097, "Hf#3": 2.173, "Zr#6": 2.298, "Zr#5": 2.343}, "principal_axes": [{"axis": "-0.51 0.66 -0.55", "force_constant_eV/Å²": 30.3, "own_wavenumber_cm⁻¹": 2859, "quartiles_cm⁻¹": [2970, 2970, 2970]}, {"axis": "0.72 -0.02 -0.69", "force_constant_eV/Å²": 3.77, "own_wavenumber_cm⁻¹": 1008, "quartiles_cm⁻¹": [1020, 1020, 1020]}, {"axis": "0.46 0.75 0.46", "force_constant_eV/Å²": 1.95, "own_wavenumber_cm⁻¹": 726, "quartiles_cm⁻¹": [700, 740, 790]}], "harmonic_zero_point_energy_saved_by_D_meV": 81}, {"atom": "C#1", "neighbours_Å": {"H#2": 1.097, "Hf#3": 2.182, "Hf#4": 2.198, "Zr#5": 2.207, "Zr#6": 2.216, "O#7": 2.616, "O#9": 2.641, "O#10": 2.649, "O#8": 2.727}, "principal_axes": [{"axis": "-0.56 0.63 -0.53", "force_constant_eV/Å²": 46.1, "own_wavenumber_cm⁻¹": 1022, "quartiles_cm⁻¹": [540, 670, 750]}, {"axis": "0.65 -0.07 -0.76", "force_constant_eV/Å²": 21.7, "own_wavenumber_cm⁻¹": 701, "quartiles_cm⁻¹": [600, 750, 790]}, {"axis": "0.52 0.77 0.37", "force_constant_eV/Å²": 14.7, "own_wavenumber_cm⁻¹": 578, "quartiles_cm⁻¹": [480, 580, 680]}]}], "bonds_by_method_Å": {"C#1–H#2": {"r²SCAN": 1.097, "HSE06": 1.099, "PBEsol": 1.118, "RPBE": 1.106}}, "host_crystal": {"primitive_cell_Å": ["0.0000 5.0511 0.0000", "-0.0077 0.0000 5.0781", "5.2654 0.0000 -0.0080"], "supercell_matrices": {"96 sites": [[0, 0, 2], [1, 2, 0], [-2, 0, 1]]}}, "run_times": ["r²SCAN relaxation, force constants and local modes, in VASP, in the small cell (97 atoms): 6,961 s on 16 vCPUs (AMD EPYC).", "HSE06 relaxation and displacements, in VASP, in the small cell (97 atoms): 5,881 s on 32 vCPUs (Intel Xeon).", "PBEsol relaxation and displacements, in VASP, in the small cell (97 atoms): 827 s on 16 vCPUs (AMD EPYC).", "RPBE relaxation and displacements, in VASP, in the small cell (97 atoms): 1,097 s on 16 vCPUs (AMD EPYC).", "r²SCAN single point at another spin, in VASP, in the small cell (97 atoms): 343 s on 16 vCPUs (AMD EPYC)."]}